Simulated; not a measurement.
{"series": "Adsorption of NH3 on bixbyite Y₂O₃(111)", "what_changes": "how the surface is ended", "about": "These values are gathered from the members' own records, and the series may have further members that aren't given here. A pair of members is compared in the methods that have both. The methods disagree on it if two put it in opposite orders, each by more than any stated margin, and it's otherwise too close to tell if one is within that margin. Signs are counted likewise. A percentage is null where the mean size is within the margin. Agreement between methods doesn't show that they're right.", "quantities": [{"quantity": "adsorption energy, in eV", "methods_and_checks": ["Plane-wave PAW DFT, with one adsorbate in a periodic slab's cell. A learned potential proposed the poses, r²SCAN+rVV10 relaxed the best, and the other functionals took its lowest structure, which they relaxed again on metals and left as it was elsewhere, so another form may be lower in them. Each value is for the lowest structure found in which the adsorbate stays whole, counted from the clean slab and the free adsorbate, and is negative for binding. A member that reacted in every start, or in effect in its lowest structure, is missing. Reactions weren't searched for and no barrier was calculated, so a member with no remark on a lower product may be only metastable too. Members can also differ in their cell, as each one's coverage shows, and unlike surfaces in their slab's thickness and in how fully they're ended."], "members": [{"member": "bare bixbyite Y₂O₃(111)", "note": "0.5 per nm²; N bonded to the surface's Y at 2.56 Å, hydrogen-bonded", "r²SCAN+rVV10": -0.99, "rev-vdW-DF2": -0.91, "RPBE-D3": -0.84, "HSE06-D3": -0.99, "ωB97M-V": -1.0}, {"member": "fluorinated bixbyite Y₂O₃(111), with 3.1 bridging F per nm²", "note": "0.5 per nm²; N bonded to the surface's Y at 2.54 Å, hydrogen-bonded; its class is unchecked against measurements", "r²SCAN+rVV10": -1.03, "rev-vdW-DF2": -0.97, "RPBE-D3": -0.96, "HSE06-D3": -1.09, "ωB97M-V": -1.03}, {"member": "fluorinated bixbyite Y₂O₃(111), with 9.3 F per nm²", "note": "0.5 per nm²; N bonded to the surface's Y at 2.51 Å; its class is unchecked against measurements", "r²SCAN+rVV10": -1.01, "rev-vdW-DF2": -0.92, "RPBE-D3": -0.85, "HSE06-D3": -0.98, "ωB97M-V": -0.99}, {"member": "hydroxylated bixbyite Y₂O₃(111), with 3.1 bridging OH per nm²", "note": "0.5 per nm²; N bonded to the surface's Y at 2.53 Å, hydrogen-bonded, with 1 Y–O bond of the slab opened; its class is unchecked against measurements", "r²SCAN+rVV10": -0.85, "rev-vdW-DF2": -0.79, "RPBE-D3": -0.77, "HSE06-D3": -0.92, "ωB97M-V": -0.84}], "agreement": {"margin": 0.05, "all methods": {"on_each_member's_sign": {"agree": 4, "disagree": 0}, "on_each_pair's_order": {"agree": 3, "disagree": 0, "too_close_to_tell": 3}}, "rev-vdW-DF2 against r²SCAN+rVV10": {"on_each_member's_sign": {"agree": 4, "disagree": 0}, "on_each_pair's_order": {"agree": 3, "disagree": 0, "too_close_to_tell": 3}, "mean_difference": 0.0725, "mean_absolute_difference_as_percent_of_the_mean_size": 7.5, "mean_absolute_difference_in_changes_between_members_as_percent_of_their_mean_size": 19.6}, "RPBE-D3 against r²SCAN+rVV10": {"on_each_member's_sign": {"agree": 4, "disagree": 0}, "on_each_pair's_order": {"agree": 3, "disagree": 0, "too_close_to_tell": 3}, "mean_difference": 0.115, "mean_absolute_difference_as_percent_of_the_mean_size": 11.9, "mean_absolute_difference_in_changes_between_members_as_percent_of_their_mean_size": 60.7}, "HSE06-D3 against r²SCAN+rVV10": {"on_each_member's_sign": {"agree": 4, "disagree": 0}, "on_each_pair's_order": {"agree": 3, "disagree": 0, "too_close_to_tell": 3}, "mean_difference": -0.025, "mean_absolute_difference_as_percent_of_the_mean_size": 4.1, "mean_absolute_difference_in_changes_between_members_as_percent_of_their_mean_size": 64.3}, "ωB97M-V against r²SCAN+rVV10": {"on_each_member's_sign": {"agree": 4, "disagree": 0}, "on_each_pair's_order": {"agree": 3, "disagree": 0, "too_close_to_tell": 3}, "mean_difference": 0.005, "mean_absolute_difference_as_percent_of_the_mean_size": 1.0, "mean_absolute_difference_in_changes_between_members_as_percent_of_their_mean_size": 17.9}}}]}